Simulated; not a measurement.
{"material": "Cm ScAl₃N₄(010) [wurtzite (11-20)] on R3m MoS₂(0001)", "family": "junctions of semiconductors and insulators", "design": {"substrate": "MoS2 R3m", "film": "ScAl3N4", "fit": 1}, "method": "One abrupt interface between two stoichiometric slabs in vacuum, at 0 K, with the film strained to the substrate. Indices are on the axes of each space group's standard setting. Each crystal was relaxed beforehand in r²SCAN+rVV10 in VASP. The learned potential PET-MAD ranked its faces and endings, and with D3 chose the arrangement, and but for magnetic metals and some other magnets set the film's thinning and inner displacements and each slab's far face, which DFT holds as they are. r²SCAN+rVV10 in our DFT code (PAW, 480 eV, dipole correction) relaxed up to 6 Å on each side of the interface, and the same atoms of each slab alone, for up to three pairs of endings. The values are those of the pair with the highest work of separation less the cost of its two cuts, which is the potential's less what the bare slabs gain in DFT. Band edges are those of the unstrained bulk crystals in HSE06, plus any spin–orbit shift from r²SCAN in VASP, lined up by the atoms' potentials in each slab's middle, and followed to the interface along any field there.", "check_against_measurements": {"summary": "The valence offsets were compared with published measurements on 103 pairs, whatever face was measured, and the conduction offsets on 40, many of them derived from measured gaps. They were 0.91 and 0.93 eV off (root mean square). Half of the valence offsets were within 0.38 eV, but 19 missed by over 1 eV, and the worst by 3.9 eV. Sorted afterwards, those with a face that is said to be made neutral by a partly filled plane, or with a warning of a field, did no better than predicting no change, and those with a gap of over 6 eV were about 1.2 eV off. The work and the dipole are unchecked. About a fifth of the library was added after this comparison: most of its magnets, ordered alloys and semimetals, every crystal of over 24 atoms, and those with Pr, Nd or a noble gas.", "properties": {"valence offset": {"bar": "missed, with a mean error in a change of 0.92 eV, against a bar of 0.35 and 1.76 for predicting no change", "least_change_taken_as_resolved": "0.95 eV"}, "conduction offset": {"bar": "missed, with a mean error in a change of 0.70 eV, against a bar of 0.35 and 1.42 for predicting no change", "least_change_taken_as_resolved": "0.95 eV"}}}, "known_limit": "Our DFT code often warns that a k-mesh, which is shifted off Γ, lacks the crystal's symmetry. For 107 bulk crystals with that warning, the HSE06 gaps were within 0.1 eV of VASP's. Its effect on the slabs is untested.", "warnings": ["ScAl₃N₄ is a small ordered cell, which stands for a crystal whose mixed atoms are usually disordered. Its gap and band edges may differ from a random one's by a few tenths of an eV.", "Nothing tests how far the two crystals would react in time, or whether this interface could be grown. Other faces, endings or oxygen contents can give very different values."], "substrate": {"formula": "MoS2", "space_group": "R3m", "lattice_lengths_A": [3.178, 3.178, 18.608], "face": "(0001)", "cells_in_the_ending": 1, "outer_planes_before_relaxing": "S, Mo at 1.6 Å", "on_the_relaxed_bare_face": "each element's outermost atom lies at a depth of 0.0 Å for S and 1.6 Å for Mo", "hse06_gap_eV": 1.41, "r2scan_rvv10_gap_without_spin_orbit_coupling_eV": 1.02, "spin_orbit_coupling_included": true, "bare_ionisation_energy_eV": 5.74, "bare_electron_affinity_eV": 4.33}, "film": {"formula": "ScAl3N4", "space_group": "Cm", "lattice_lengths_A": [11.554, 3.202, 5.592], "face": "(010)", "cells_in_the_ending": 1, "outer_planes_before_relaxing": "ScAl₃N₄, ScAl₃N₄ at 1.6 Å", "on_the_relaxed_bare_face": "each element's outermost atom lies at a depth of 0.0 Å for Sc, 0.1 Å for N and 0.5 Å for Al", "note": "The lattice lengths are the unstrained crystal's, and the bare levels the strained film's.", "hse06_gap_eV": 5.04, "r2scan_rvv10_gap_without_spin_orbit_coupling_eV": 4.23, "spin_orbit_coupling_included": false, "bare_ionisation_energy_eV": 6.06, "bare_electron_affinity_eV": 1.02}, "fit": "2 cells of ScAl₃N₄(010) on 13 of MoS₂(0001), with [001] along [52-70], in 113.7 Å² and 348 atoms; the film is strained by +2.4% and −1.9% in the plane and +0.0% along its normal", "values": {"valence_offset_eV": -0.6, "conduction_offset_eV": 3.03, "work_of_separation_J_per_m2": 0.44, "shortest_distance_across_A": 2.85, "interface_dipole_eV": -0.28, "alignment": "straddling (type I), with the lower conduction edge in MoS₂ and the higher valence edge in MoS₂"}, "standard_errors": {}, "definitions": {"valence_offset_eV": "The film's valence edge less the substrate's.", "conduction_offset_eV": "The film's conduction edge less the substrate's.", "work_of_separation_J_per_m2": "The energy to part the interface into two relaxed slabs, with the film still strained.", "shortest_distance_across_A": "The shortest distance between an atom of the substrate and one of the film.", "interface_dipole_eV": "How far joining raises the film's levels against the substrate's, from where a common vacuum level puts them."}, "search": ["the learned potential PET-MAD, with D3's dispersion, relaxed 32 placings, and has a work of separation of 0.54 J/m² for this one", "MoS₂ ends, before relaxing and in one cell of its face, in S, Mo at 1.6 Å", "ScAl₃N₄ ends, before relaxing and in one cell of its face, in ScAl₃N₄, ScAl₃N₄ at 1.6 Å", "ScAl₃N₄'s indices are on its ordered cell's axes, and its (010) is the (11-20) face of its parent wurtzite"], "other_endings": [], "bonding": "shortest distance across 2.85 Å (N–S, the film's atom first); contacts within 1.17 times their covalent radii and 0.7 Å of both atoms' shortest: Sc–S 3.5 per nm² at 2.92–3.02 Å", "structure": {"cell_A": [[-3.178, 11.007, 0.0], [-7.944, -8.256, 0.0], [0.0, 0.0, 56.0]], "symbols": "S Mo S S Mo S S Mo S S Mo S S Mo S S Mo S S Mo S S Mo S S Mo S S Mo S S Mo S S Mo S S Mo S S Mo S S Mo S S Mo S S Mo S S Mo S S Mo S S Mo S S Mo S S Mo S S Mo S S Mo S S Mo S S Mo S S Mo S S Mo S S Mo S S Mo S S Mo S S Mo S S Mo S S Mo S S Mo S S Mo S S Mo S S Mo S S Mo S S Mo S S Mo S S Mo S S Mo S S Mo S S Mo S S Mo S S Mo S S Mo S S Mo S S Mo S S Mo S S Mo S Sc Al Al Al N N N N Sc Al Al Al N N N N Sc Al Al Al N N N N Sc Al Al Al N N N N Sc Al Al Al N N N N Sc Al Al Al N N N N Sc Al Al Al N N N N Sc Al Al Al N N N N Sc Al Al Al N N N N Sc Al Al Al N N N N Sc Al Al Al N N N N Sc Al Al Al N N N N Sc Al Al Al N N N N Sc Al Al Al N N N N Sc Al Al Al N N N N Sc Al Al Al N N N N Sc Al Al Al N N N N Sc Al Al Al N N N N Sc Al Al Al N N N N Sc Al Al Al N N N N Sc Al Al Al N N N N Sc Al Al Al N N N N Sc Al Al Al N N N N Sc Al Al Al N N N N", "substrate_atoms": 156, "positions_from_the_learned_potential_A": [[-4.77, -4.58, 6.96], [-4.77, -2.74, 8.52], [-4.77, -4.58, 10.07], [-6.36, -5.5, 13.11], [-6.36, -3.67, 14.66], [-6.36, -5.5, 16.22], [-6.36, -3.67, 19.31], [-4.77, -4.59, 20.86], [-6.36, -3.67, 22.42], [-4.73, -4.61, 25.43], [-4.76, -2.77, 26.97], [-4.8, -4.61, 28.52], [-6.36, -1.83, 6.96], [-6.36, 0.01, 8.52], [-6.36, -1.82, 10.07], [-7.94, -2.75, 13.11], [-7.94, -0.92, 14.66], [-7.94, -2.75, 16.22], [-7.94, -0.92, 19.31], [-6.36, -1.83, 20.86], [-7.94, -0.92, 22.42], [-6.33, -1.83, 25.4], [-6.32, -0.01, 26.99], [-6.33, -1.84, 28.53], [-7.95, 0.93, 6.96], [-7.95, 2.76, 8.52], [-7.95, 0.93, 10.07], [-9.53, -0.0, 13.11], [-9.53, 1.83, 14.66], [-9.53, 0.0, 16.22], [-9.53, 1.83, 19.31], [-7.94, 0.92, 20.86], [-9.53, 1.83, 22.42], [-7.93, 0.92, 25.46], [-7.91, 2.74, 27.04], [-7.89, 0.88, 28.57], [-3.18, -1.83, 6.96], [-3.18, 0.01, 8.52], [-3.18, -1.82, 10.07], [-4.77, -2.75, 13.11], [-4.77, -0.92, 14.66], [-4.77, -2.75, 16.22], [-4.77, -0.92, 19.31], [-3.18, -1.83, 20.86], [-4.77, -0.92, 22.42], [-3.15, -1.86, 25.43], [-3.15, -0.01, 26.96], [-3.2, -1.83, 28.53], [-4.77, 0.93, 6.96], [-4.77, 2.76, 8.52], [-4.77, 0.93, 10.07], [-6.36, -0.0, 13.11], [-6.36, 1.83, 14.66], [-6.36, 0.0, 16.22], [-6.36, 1.83, 19.31], [-4.77, 0.92, 20.86], [-6.36, 1.83, 22.42], [-4.74, 0.92, 25.42], [-4.74, 2.74, 27.0], [-4.71, 0.89, 28.52], [-6.36, 3.68, 6.96], [-6.36, 5.51, 8.52], [-6.36, 3.68, 10.07], [-7.94, 2.75, 13.11], [-7.94, 4.59, 14.66], [-7.94, 2.75, 16.22], [-7.94, 4.59, 19.31], [-6.36, 3.67, 20.86], [-7.94, 4.59, 22.42], [-6.34, 3.66, 25.47], [-6.33, 5.5, 27.03], [-6.3, 3.66, 28.59], [-1.59, 0.93, 6.96], [-1.59, 2.76, 8.52], [-1.59, 0.93, 10.07], [-3.18, -0.0, 13.11], [-3.18, 1.83, 14.66], [-3.18, 0.0, 16.22], [-3.18, 1.83, 19.31], [-1.59, 0.92, 20.86], [-3.18, 1.83, 22.42], [-1.56, 0.9, 25.39], [-1.56, 2.73, 26.94], [-1.58, 0.92, 28.52], [-3.18, 3.68, 6.96], [-3.18, 5.51, 8.52], [-3.18, 3.68, 10.07], [-4.77, 2.75, 13.11], [-4.77, 4.59, 14.66], [-4.77, 2.75, 16.22], [-4.77, 4.59, 19.31], [-3.18, 3.67, 20.86], [-4.77, 4.59, 22.42], [-3.17, 3.67, 25.42], [-3.16, 5.5, 27.0], [-3.12, 3.65, 28.5], [-4.77, 6.43, 6.96], [-4.77, 8.26, 8.52], [-4.77, 6.43, 10.07], [-6.36, 5.5, 13.11], [-6.36, 7.34, 14.66], [-6.36, 5.5, 16.22], [-6.36, 7.34, 19.31], [-4.77, 6.42, 20.86], [-6.36, 7.34, 22.42], [-4.76, 6.41, 25.46], [-4.76, 8.24, 27.02], [-4.73, 6.42, 28.59], [-9.53, 3.68, 6.96], [-6.36, -5.5, 8.52], [-9.53, 3.68, 10.07], [-0.0, 0.0, 13.11], [-7.94, -6.42, 14.66], [-11.12, 2.75, 16.22], [-7.94, -6.42, 19.31], [-9.53, 3.67, 20.86], [-7.94, -6.42, 22.42], [-9.49, 3.63, 25.43], [-6.34, -5.52, 26.95], [-9.53, 3.67, 28.54], [-7.95, -4.58, 6.96], [-7.95, -2.74, 8.52], [-7.95, -4.58, 10.07], [-1.59, 2.75, 13.11], [-1.59, 4.59, 14.66], [-1.59, 2.75, 16.22], [-1.59, 4.59, 19.31], [-7.94, -4.59, 20.86], [-1.59, 4.59, 22.42], [-7.92, -4.59, 25.39], [-7.92, -2.75, 26.95], [-7.92, -4.59, 28.47], [-9.53, -1.83, 6.96], [-9.54, 0.01, 8.52], [-9.53, -1.82, 10.07], [-3.18, 5.5, 13.11], [-3.18, 7.34, 14.66], [-3.18, 5.5, 16.22], [-3.18, 7.34, 19.31], [-9.53, -1.83, 20.86], [-3.18, 7.34, 22.42], [-9.53, -1.83, 25.43], [-9.5, -0.01, 27.02], [-9.5, -1.87, 28.55], [-3.18, 9.18, 6.96], [-0.0, 0.01, 8.52], [-3.18, 9.18, 10.07], [-4.77, 8.26, 13.11], [-1.59, -0.92, 14.66], [-4.77, 8.26, 16.22], [-1.59, -0.92, 19.31], [-3.18, 9.17, 20.86], [-1.59, -0.92, 22.42], [-3.16, 9.15, 25.45], [-11.11, 2.75, 26.96], [-3.16, 9.19, 28.52], [-6.28, 6.21, 49.04], [-7.9, 3.87, 48.45], [-7.56, -6.39, 48.59], [-3.28, 5.31, 48.56], [-6.16, 4.22, 48.73], [-5.86, -5.74, 48.69], [-9.5, -2.6, 48.96], [-4.4, 6.7, 48.69], [-10.23, 1.99, 47.37], [-4.03, 7.77, 47.23], [-3.73, -2.06, 47.26], [-5.64, -4.55, 47.23], [-10.1, -0.08, 47.23], [-1.85, -1.53, 47.22], [-3.88, -3.93, 47.35], [-6.64, -2.92, 47.18], [-6.22, 6.16, 45.7], [-7.94, 3.64, 45.59], [-7.7, -6.25, 45.63], [-3.25, 5.06, 45.6], [-6.08, 4.08, 45.63], [-5.81, -5.69, 45.63], [-9.41, -2.6, 45.69], [-4.22, 6.74, 45.61], [-10.17, 2.02, 44.05], [-3.95, 7.76, 44.04], [-3.73, -2.12, 44.05], [-5.63, -4.59, 44.04], [-10.04, -0.05, 44.05], [-1.84, -1.57, 44.04], [-3.87, -3.97, 44.05], [-6.58, -2.9, 44.04], [-6.2, 6.15, 42.44], [-7.92, 3.63, 42.44], [-7.7, -6.24, 42.45], [-3.25, 5.04, 42.44], [-6.07, 4.07, 42.45], [-5.81, -5.7, 42.44], [-9.43, -2.6, 42.44], [-4.2, 6.73, 42.44], [-10.17, 2.02, 40.84], [-3.95, 7.76, 40.84], [-3.73, -2.12, 40.84], [-5.63, -4.59, 40.84], [-10.04, -0.05, 40.84], [-1.84, -1.57, 40.84], [-3.87, -3.97, 40.84], [-6.58, -2.9, 40.84], [-6.2, 6.15, 39.24], [-7.92, 3.63, 39.24], [-7.7, -6.24, 39.24], [-3.25, 5.04, 39.24], [-6.07, 4.07, 39.24], [-5.81, -5.7, 39.24], [-9.43, -2.6, 39.24], [-4.2, 6.73, 39.24], [-10.17, 2.02, 37.64], [-3.95, 7.76, 37.64], [-3.73, -2.12, 37.64], [-5.63, -4.59, 37.64], [-10.04, -0.05, 37.64], [-1.84, -1.57, 37.64], [-3.87, -3.97, 37.64], [-6.58, -2.9, 37.64], [-6.22, 6.15, 36.02], [-7.94, 3.63, 36.06], [-7.69, -6.24, 36.05], [-3.24, 5.05, 36.06], [-6.09, 4.08, 36.06], [-5.8, -5.69, 36.06], [-9.41, -2.6, 36.02], [-4.22, 6.71, 36.08], [-10.21, 2.02, 34.35], [-3.97, 7.77, 34.53], [-3.73, -2.1, 34.46], [-5.65, -4.55, 34.49], [-10.06, -0.05, 34.5], [-1.84, -1.55, 34.48], [-3.87, -3.96, 34.39], [-6.62, -2.88, 34.49], [-6.23, 6.14, 32.73], [-8.03, 3.66, 32.89], [-7.74, -6.17, 32.84], [-3.28, 5.08, 32.87], [-6.18, 4.08, 32.89], [-5.85, -5.65, 32.89], [-9.47, -2.55, 32.72], [-4.25, 6.73, 32.93], [-10.26, 2.14, 31.03], [-3.9, 8.02, 31.65], [-3.58, -2.22, 31.48], [-5.65, -4.33, 31.55], [-10.11, 0.16, 31.43], [-1.88, -1.61, 31.44], [-3.92, -3.95, 31.15], [-6.77, -2.95, 31.45], [-4.69, 0.71, 49.04], [-6.31, -1.63, 48.45], [-9.15, -0.89, 48.59], [-1.69, -0.19, 48.56], [-4.57, -1.28, 48.73], [-7.45, -0.23, 48.69], [-7.91, -8.1, 48.96], [-2.81, 1.2, 48.69], [-8.64, -3.51, 47.37], [-2.44, 2.27, 47.23], [-5.32, 3.44, 47.26], [-7.23, 0.95, 47.23], [-8.51, -5.58, 47.23], [-3.44, 3.97, 47.22], [-5.46, 1.58, 47.35], [-8.23, 2.58, 47.18], [-4.63, 0.66, 45.7], [-6.35, -1.87, 45.59], [-9.29, -0.74, 45.63], [-1.66, -0.44, 45.6], [-4.49, -1.42, 45.63], [-7.4, -0.18, 45.63], [-7.82, -8.11, 45.69], [-2.64, 1.23, 45.61], [-8.58, -3.48, 44.05], [-2.36, 2.25, 44.04], [-5.32, 3.39, 44.05], [-7.22, 0.91, 44.04], [-8.45, -5.56, 44.05], [-3.43, 3.93, 44.04], [-5.46, 1.53, 44.05], [-8.17, 2.6, 44.04], [-4.61, 0.64, 42.44], [-6.34, -1.87, 42.44], [-9.29, -0.74, 42.45], [-1.66, -0.47, 42.44], [-4.48, -1.43, 42.45], [-7.4, -0.2, 42.44], [-7.84, -8.1, 42.44], [-2.61, 1.23, 42.44], [-8.58, -3.48, 40.84], [-2.36, 2.25, 40.84], [-5.32, 3.39, 40.84], [-7.22, 0.91, 40.84], [-8.45, -5.56, 40.84], [-3.43, 3.93, 40.84], [-5.46, 1.53, 40.84], [-8.17, 2.6, 40.84], [-4.61, 0.64, 39.24], [-6.34, -1.87, 39.24], [-9.29, -0.74, 39.24], [-1.66, -0.47, 39.24], [-4.48, -1.43, 39.24], [-7.4, -0.2, 39.24], [-7.84, -8.1, 39.24], [-2.61, 1.23, 39.24], [-8.58, -3.48, 37.64], [-2.36, 2.25, 37.64], [-5.32, 3.39, 37.64], [-7.22, 0.91, 37.64], [-8.45, -5.56, 37.64], [-3.43, 3.93, 37.64], [-5.46, 1.53, 37.64], [-8.17, 2.6, 37.64], [-4.64, 0.64, 36.01], [-6.35, -1.87, 36.06], [-9.27, -0.74, 36.05], [-1.65, -0.45, 36.06], [-4.49, -1.43, 36.05], [-7.39, -0.19, 36.06], [-7.82, -8.1, 36.02], [-2.64, 1.21, 36.08], [-8.61, -3.47, 34.35], [-2.39, 2.26, 34.52], [-5.33, 3.4, 34.47], [-7.24, 0.95, 34.48], [-8.49, -5.55, 34.49], [-3.44, 3.95, 34.49], [-5.47, 1.55, 34.39], [-8.22, 2.61, 34.5], [-4.71, 0.64, 32.7], [-6.41, -1.85, 32.87], [-9.31, -0.7, 32.86], [-1.68, -0.41, 32.87], [-4.54, -1.43, 32.85], [-7.43, -0.17, 32.88], [-7.88, -8.02, 32.75], [-2.71, 1.21, 32.93], [-8.63, -3.39, 31.01], [-2.4, 2.52, 31.67], [-5.31, 3.26, 31.48], [-7.36, 1.14, 31.49], [-8.61, -5.36, 31.43], [-3.6, 3.86, 31.49], [-5.62, 1.53, 31.13], [-8.39, 2.61, 31.44]], "relaxed_positions_A": [[-4.77, -4.58, 6.96], [-4.77, -2.74, 8.52], [-4.77, -4.58, 10.07], [-6.36, -5.5, 13.11], [-6.36, -3.67, 14.66], [-6.36, -5.5, 16.22], [-6.36, -3.67, 19.31], [-4.77, -4.59, 20.86], [-6.36, -3.67, 22.42], [-4.74, -4.61, 25.43], [-4.76, -2.77, 26.97], [-4.79, -4.6, 28.53], [-6.36, -1.83, 6.96], [-6.36, 0.01, 8.52], [-6.36, -1.82, 10.07], [-7.94, -2.75, 13.11], [-7.94, -0.92, 14.66], [-7.94, -2.75, 16.22], [-7.94, -0.92, 19.31], [-6.36, -1.83, 20.86], [-7.94, -0.92, 22.42], [-6.33, -1.83, 25.41], [-6.32, -0.01, 26.98], [-6.33, -1.84, 28.53], [-7.95, 0.93, 6.96], [-7.95, 2.76, 8.52], [-7.95, 0.93, 10.07], [-9.53, 0.0, 13.11], [-9.53, 1.83, 14.66], [-9.53, 0.0, 16.22], [-9.53, 1.83, 19.31], [-7.94, 0.92, 20.86], [-9.53, 1.83, 22.42], [-7.93, 0.92, 25.47], [-7.92, 2.74, 27.04], [-7.9, 0.89, 28.58], [-3.18, -1.83, 6.96], [-3.18, 0.01, 8.52], [-3.18, -1.82, 10.07], [-4.77, -2.75, 13.11], [-4.77, -0.92, 14.66], [-4.77, -2.75, 16.22], [-4.77, -0.92, 19.31], [-3.18, -1.83, 20.86], [-4.77, -0.92, 22.42], [-3.15, -1.87, 25.43], [-3.16, -0.01, 26.95], [-3.2, -1.84, 28.53], [-4.77, 0.93, 6.96], [-4.77, 2.76, 8.52], [-4.77, 0.93, 10.07], [-6.36, 0.0, 13.11], [-6.36, 1.83, 14.66], [-6.36, 0.0, 16.22], [-6.36, 1.83, 19.31], [-4.77, 0.92, 20.86], [-6.36, 1.83, 22.42], [-4.75, 0.92, 25.42], [-4.74, 2.74, 27.0], [-4.72, 0.89, 28.53], [-6.36, 3.68, 6.96], [-6.36, 5.51, 8.52], [-6.36, 3.68, 10.07], [-7.94, 2.75, 13.11], [-7.94, 4.59, 14.66], [-7.94, 2.75, 16.22], [-7.94, 4.59, 19.31], [-6.36, 3.67, 20.86], [-7.94, 4.59, 22.42], [-6.34, 3.66, 25.47], [-6.34, 5.5, 27.02], [-6.32, 3.66, 28.59], [-1.59, 0.93, 6.96], [-1.59, 2.76, 8.52], [-1.59, 0.93, 10.07], [-3.18, 0.0, 13.11], [-3.18, 1.83, 14.66], [-3.18, 0.0, 16.22], [-3.18, 1.83, 19.31], [-1.59, 0.92, 20.86], [-3.18, 1.83, 22.42], [-1.57, 0.9, 25.4], [-1.57, 2.74, 26.94], [-1.59, 0.92, 28.52], [-3.18, 3.68, 6.96], [-3.18, 5.51, 8.52], [-3.18, 3.68, 10.07], [-4.77, 2.75, 13.11], [-4.77, 4.59, 14.66], [-4.77, 2.75, 16.22], [-4.77, 4.59, 19.31], [-3.18, 3.67, 20.86], [-4.77, 4.59, 22.42], [-3.18, 3.67, 25.42], [-3.16, 5.49, 27.0], [-3.13, 3.64, 28.52], [-4.77, 6.43, 6.96], [-4.77, 8.26, 8.52], [-4.77, 6.43, 10.07], [-6.36, 5.5, 13.11], [-6.36, 7.34, 14.66], [-6.36, 5.5, 16.22], [-6.36, 7.34, 19.31], [-4.77, 6.42, 20.86], [-6.36, 7.34, 22.42], [-4.76, 6.41, 25.47], [-4.76, 8.24, 27.02], [-4.75, 6.41, 28.59], [-9.53, 3.68, 6.96], [-6.36, -5.5, 8.52], [-9.53, 3.68, 10.07], [0.0, 0.0, 13.11], [-7.94, -6.42, 14.66], [-11.12, 2.75, 16.22], [-7.94, -6.42, 19.31], [-9.53, 3.67, 20.86], [-7.94, -6.42, 22.42], [-9.49, 3.64, 25.44], [-6.34, -5.52, 26.96], [-9.54, 3.67, 28.55], [-7.95, -4.58, 6.96], [-7.95, -2.74, 8.52], [-7.95, -4.58, 10.07], [-1.59, 2.75, 13.11], [-1.59, 4.59, 14.66], [-1.59, 2.75, 16.22], [-1.59, 4.59, 19.31], [-7.94, -4.59, 20.86], [-1.59, 4.59, 22.42], [-7.92, -4.59, 25.4], [-7.92, -2.75, 26.96], [-7.93, -4.59, 28.49], [-9.53, -1.83, 6.96], [-9.54, 0.01, 8.52], [-9.53, -1.82, 10.07], [-3.18, 5.5, 13.11], [-3.18, 7.34, 14.66], [-3.18, 5.5, 16.22], [-3.18, 7.34, 19.31], [-9.53, -1.83, 20.86], [-3.18, 7.34, 22.42], [-9.53, -1.83, 25.45], [-9.51, -0.01, 27.02], [-9.5, -1.87, 28.57], [-3.18, 9.18, 6.96], [-0.0, 0.01, 8.52], [-3.18, 9.18, 10.07], [-4.77, 8.26, 13.11], [-1.59, -0.92, 14.66], [-4.77, 8.26, 16.22], [-1.59, -0.92, 19.31], [-3.18, 9.17, 20.86], [-1.59, -0.92, 22.42], [-3.16, 9.15, 25.46], [-11.11, 2.75, 26.97], [-3.16, 9.19, 28.54], [-6.28, 6.21, 49.08], [-7.9, 3.87, 48.5], [-7.56, -6.39, 48.63], [-3.28, 5.31, 48.61], [-6.16, 4.22, 48.78], [-5.87, -5.74, 48.73], [-9.5, -2.6, 49.01], [-4.4, 6.7, 48.73], [-10.23, 1.99, 47.42], [-4.03, 7.77, 47.28], [-3.73, -2.06, 47.31], [-5.64, -4.55, 47.28], [-10.1, -0.08, 47.28], [-1.85, -1.53, 47.27], [-3.88, -3.93, 47.39], [-6.64, -2.92, 47.23], [-6.22, 6.16, 45.74], [-7.94, 3.64, 45.63], [-7.7, -6.25, 45.67], [-3.25, 5.06, 45.65], [-6.08, 4.08, 45.67], [-5.81, -5.69, 45.68], [-9.41, -2.6, 45.74], [-4.23, 6.74, 45.66], [-10.17, 2.02, 44.09], [-3.95, 7.76, 44.09], [-3.73, -2.12, 44.09], [-5.63, -4.6, 44.09], [-10.04, -0.05, 44.09], [-1.84, -1.57, 44.09], [-3.87, -3.98, 44.09], [-6.58, -2.9, 44.09], [-6.2, 6.15, 42.49], [-7.93, 3.63, 42.49], [-7.7, -6.25, 42.49], [-3.25, 5.04, 42.49], [-6.07, 4.07, 42.49], [-5.81, -5.7, 42.49], [-9.43, -2.6, 42.49], [-4.2, 6.73, 42.49], [-10.17, 2.02, 40.89], [-3.95, 7.76, 40.89], [-3.73, -2.12, 40.89], [-5.63, -4.6, 40.89], [-10.04, -0.05, 40.89], [-1.84, -1.57, 40.89], [-3.87, -3.98, 40.89], [-6.58, -2.9, 40.89], [-6.2, 6.15, 39.29], [-7.93, 3.63, 39.29], [-7.7, -6.25, 39.29], [-3.25, 5.04, 39.29], [-6.07, 4.07, 39.29], [-5.81, -5.7, 39.29], [-9.43, -2.6, 39.29], [-4.2, 6.73, 39.29], [-10.17, 2.02, 37.69], [-3.95, 7.76, 37.69], [-3.73, -2.12, 37.69], [-5.63, -4.6, 37.69], [-10.04, -0.05, 37.69], [-1.84, -1.57, 37.69], [-3.87, -3.98, 37.69], [-6.58, -2.9, 37.69], [-6.23, 6.14, 36.06], [-7.94, 3.63, 36.1], [-7.68, -6.24, 36.09], [-3.24, 5.05, 36.11], [-6.09, 4.07, 36.1], [-5.8, -5.69, 36.09], [-9.4, -2.6, 36.05], [-4.23, 6.71, 36.12], [-10.22, 2.02, 34.38], [-3.97, 7.76, 34.57], [-3.72, -2.1, 34.51], [-5.65, -4.55, 34.53], [-10.07, -0.06, 34.54], [-1.84, -1.55, 34.52], [-3.86, -3.95, 34.43], [-6.63, -2.89, 34.53], [-6.25, 6.14, 32.77], [-8.03, 3.66, 32.94], [-7.73, -6.17, 32.89], [-3.27, 5.09, 32.91], [-6.17, 4.08, 32.93], [-5.84, -5.65, 32.93], [-9.47, -2.53, 32.75], [-4.27, 6.73, 32.97], [-10.27, 2.16, 31.06], [-3.92, 8.03, 31.71], [-3.59, -2.22, 31.53], [-5.66, -4.32, 31.6], [-10.13, 0.17, 31.48], [-1.89, -1.6, 31.48], [-3.94, -3.94, 31.18], [-6.79, -2.94, 31.48], [-4.69, 0.71, 49.08], [-6.31, -1.63, 48.5], [-9.15, -0.89, 48.63], [-1.69, -0.19, 48.61], [-4.57, -1.28, 48.78], [-7.45, -0.23, 48.73], [-7.91, -8.1, 49.01], [-2.81, 1.2, 48.73], [-8.64, -3.51, 47.42], [-2.45, 2.27, 47.28], [-5.32, 3.44, 47.31], [-7.23, 0.95, 47.28], [-8.52, -5.58, 47.28], [-3.44, 3.97, 47.27], [-5.47, 1.57, 47.39], [-8.23, 2.58, 47.23], [-4.63, 0.66, 45.74], [-6.35, -1.87, 45.63], [-9.29, -0.74, 45.67], [-1.67, -0.44, 45.65], [-4.49, -1.42, 45.67], [-7.4, -0.18, 45.68], [-7.82, -8.11, 45.74], [-2.64, 1.23, 45.66], [-8.58, -3.48, 44.09], [-2.37, 2.25, 44.09], [-5.32, 3.39, 44.09], [-7.22, 0.91, 44.09], [-8.45, -5.56, 44.09], [-3.43, 3.93, 44.09], [-5.46, 1.53, 44.09], [-8.17, 2.6, 44.09], [-4.61, 0.64, 42.49], [-6.34, -1.88, 42.49], [-9.29, -0.74, 42.49], [-1.66, -0.47, 42.49], [-4.48, -1.43, 42.49], [-7.4, -0.2, 42.49], [-7.84, -8.1, 42.49], [-2.61, 1.23, 42.49], [-8.58, -3.48, 40.89], [-2.37, 2.25, 40.89], [-5.32, 3.39, 40.89], [-7.22, 0.91, 40.89], [-8.45, -5.56, 40.89], [-3.43, 3.93, 40.89], [-5.46, 1.53, 40.89], [-8.17, 2.6, 40.89], [-4.61, 0.64, 39.29], [-6.34, -1.88, 39.29], [-9.29, -0.74, 39.29], [-1.66, -0.47, 39.29], [-4.48, -1.43, 39.29], [-7.4, -0.2, 39.29], [-7.84, -8.1, 39.29], [-2.61, 1.23, 39.29], [-8.58, -3.48, 37.69], [-2.37, 2.25, 37.69], [-5.32, 3.39, 37.69], [-7.22, 0.91, 37.69], [-8.45, -5.56, 37.69], [-3.43, 3.93, 37.69], [-5.46, 1.53, 37.69], [-8.17, 2.6, 37.69], [-4.65, 0.64, 36.06], [-6.36, -1.88, 36.1], [-9.27, -0.74, 36.1], [-1.65, -0.45, 36.11], [-4.5, -1.43, 36.09], [-7.39, -0.18, 36.09], [-7.82, -8.1, 36.06], [-2.64, 1.2, 36.12], [-8.63, -3.48, 34.38], [-2.39, 2.25, 34.57], [-5.32, 3.4, 34.51], [-7.24, 0.96, 34.53], [-8.49, -5.56, 34.54], [-3.43, 3.96, 34.52], [-5.46, 1.55, 34.43], [-8.23, 2.61, 34.54], [-4.71, 0.63, 32.75], [-6.42, -1.85, 32.92], [-9.3, -0.68, 32.9], [-1.68, -0.4, 32.91], [-4.56, -1.43, 32.9], [-7.42, -0.16, 32.92], [-7.88, -8.01, 32.77], [-2.71, 1.21, 32.97], [-8.66, -3.38, 31.05], [-2.39, 2.53, 31.72], [-5.28, 3.27, 31.53], [-7.34, 1.15, 31.54], [-8.61, -5.34, 31.49], [-3.58, 3.88, 31.5], [-5.61, 1.54, 31.16], [-8.39, 2.6, 31.49]], "largest_force_eV_per_A": 0.069}, "run_times": ["structure search with the learned potential PET-MAD and D3 (348 atoms): 733 s on 16 vCPUs (AMD EPYC).", "r²SCAN+rVV10 potentials and edges of a bulk crystal in our DFT code, 2 runs (3 to 8 atoms): 4 to 9 s each on 16 vCPUs (AMD EPYC).", "HSE06 band edges of a bulk crystal in our DFT code, 2 runs (3 to 8 atoms): 8 to 17 s each on 16 vCPUs (AMD EPYC).", "r²SCAN+rVV10 relaxation of a slab in our DFT code, 3 runs (156 to 348 atoms): 47 to 1,014 s each on 16 vCPUs (AMD EPYC).", "r²SCAN+rVV10 single point of a slab in our DFT code, 3 runs (156 to 348 atoms): 34 to 454 s each on 16 vCPUs (AMD EPYC, Intel Xeon)."]}